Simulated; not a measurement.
{"material": "Pm-3m ZrRu(110) on P-4m2 AlInP₂(112) [zincblende (110)]", "family": "metals on semiconductors and insulators", "design": {"substrate": "AlInP2", "film": "ZrRu", "fit": 1}, "method": "One abrupt interface between two stoichiometric slabs in vacuum, at 0 K, with the film strained to the substrate. Indices are on the axes of each space group's standard setting. Each crystal was relaxed beforehand in r²SCAN+rVV10 in VASP. The learned potential PET-MAD ranked its faces and endings, and with D3 chose the arrangement, and but for magnetic metals and some other magnets set the film's thinning and inner displacements and each slab's far face, which DFT holds as they are. r²SCAN+rVV10 in our DFT code (PAW, 480 eV, dipole correction) relaxed up to 6 Å on each side of the interface, and the same atoms of each slab alone, for up to three pairs of endings. The values are those of the pair with the highest work of separation less the cost of its two cuts, which is the potential's less what the bare slabs gain in DFT. Band edges are those of the unstrained bulk crystals in HSE06, plus any spin–orbit shift from r²SCAN in VASP, lined up by the atoms' potentials in each slab's middle, and followed to the interface along any field there.", "check_against_measurements": {"summary": "The barriers were compared with published measurements on 249 pairs, whatever face was measured and with a pair's two barriers related by its measured gap, and were 0.45 eV off for electrons and 0.53 for holes (root mean square), with the largest misses on wide gaps. Their differences between two substrates under one metal beat predicting none, though for electrons only narrowly without the gaps of over 5 eV, but those between two metals on one substrate didn't: they were 0.44 eV off against 0.38, though 70% of those measured at 0.2 eV or more had the right sign. The works were compared with those of 62 pairs, mostly from liquid drops on ceramics or glass and then raised by 28% (the median by which the solid metals' calculated surface energies exceed their liquids' measured surface tensions), and were 0.76 J/m² too high on average, most of all on nitrides, SiC and diamond, and their differences were worse than predicting none (1.04 against 0.54 J/m²). The dipole is unchecked. Where two metals' barriers were calculated to differ by 0.65 eV or more, the measured difference was typically a third of that, so a ranking of metals is the calculation's, and may not hold in real contacts. The 25 electron barriers that were calculated at 0.6 eV or less, with 1.5 eV or more for holes, were 0.5 eV too low on average. About a fifth of the library was added after this comparison: most of its magnets, ordered alloys and semimetals, every crystal of over 24 atoms, and those with Pr, Nd or a noble gas. Eleven electron barriers with those metals, seven of them Cr's, were then 0.77 eV off, or 0.43 without Cr on BN, which was 2.2 eV too low. Three more were stopped unfinished.", "properties": {"electron barrier": {"bar": "missed, with an error in a change of substrate of 0.63 eV, against a bar of 0.40 and 1.31 for predicting no change", "least_change_taken_as_resolved": "0.65 eV"}, "hole barrier": {"bar": "missed, with an error in a change of substrate of 0.80 eV, against a bar of 0.40 and 1.71 for predicting no change", "least_change_taken_as_resolved": "0.8 eV"}}, "failed": {"a barrier's change between two metals on one substrate": "an error of 0.44 eV, against a bar of 0.40 and 0.38 for predicting no change", "work of separation": "an error in a change of 1.04 J/m², against a bar of 0.45 and 0.54 for predicting no change"}}, "known_limit": "Against measurements of liquid metals on crystals with a gap, this method's works of separation did worse than predicting no change. They are those of ideal, clean faces, and can be many times the measured ones, above all on diamond, SiC and nitrides.", "warnings": ["AlInP₂ is a small ordered cell, which stands for a crystal whose mixed atoms are usually disordered. Its gap and band edges may differ from a random one's by a few tenths of an eV.", "Nothing tests how far the two crystals would react in time, or whether this interface could be grown. Other faces, endings or oxygen contents can give very different values."], "substrate": {"formula": "AlInP2", "space_group": "P-4m2", "lattice_lengths_A": [4.0, 4.0, 5.688], "face": "(112)", "cells_in_the_ending": 1, "outer_planes_before_relaxing": "AlInP₂, AlInP₂ at 2.1 Å", "on_the_relaxed_bare_face": "each element's outermost atom lies at a depth of 0.0 Å for P, 0.7 Å for In and 0.7 Å for Al", "hse06_gap_eV": 2.19, "r2scan_rvv10_gap_without_spin_orbit_coupling_eV": 1.84, "spin_orbit_coupling_included": true, "bare_ionisation_energy_eV": 5.84, "bare_electron_affinity_eV": 3.65}, "film": {"formula": "ZrRu", "space_group": "Pm-3m", "lattice_lengths_A": [3.254, 3.254, 3.254], "face": "(110)", "cells_in_the_ending": 1, "outer_planes_before_relaxing": "ZrRu, ZrRu at 2.3 Å", "on_the_relaxed_bare_face": "each element's outermost atom lies at a depth of 0.0 Å for Zr and 0.2 Å for Ru", "note": "The lattice lengths are the unstrained crystal's, and the bare levels the strained film's.", "bare_work_function_eV": 4.28}, "fit": "3 cells of ZrRu(110) on 1 of AlInP₂(112), with [1-11] along [1-10], in 45.4 Å² and 66 atoms; the film is strained by +0.6% and +0.4% in the plane and −0.4% along its normal", "values": {"electron_barrier_eV": 0.76, "hole_barrier_eV": 1.43, "work_of_separation_J_per_m2": 2.85, "shortest_distance_across_A": 2.42, "interface_dipole_eV": -0.14}, "standard_errors": {}, "definitions": {"electron_barrier_eV": "The substrate's conduction edge less the Fermi level.", "hole_barrier_eV": "The Fermi level less the substrate's valence edge.", "work_of_separation_J_per_m2": "The energy to part the interface into two relaxed slabs, with the film still strained.", "shortest_distance_across_A": "The shortest distance between an atom of the substrate and one of the film.", "interface_dipole_eV": "How far joining raises the film's levels against the substrate's, from where a common vacuum level puts them."}, "search": ["the learned potential PET-MAD, with D3's dispersion, relaxed 32 placings, and has a work of separation of 2.91 J/m² for this one", "AlInP₂ ends, before relaxing and in one cell of its face, in AlInP₂, AlInP₂ at 2.1 Å", "ZrRu ends, before relaxing and in one cell of its face, in ZrRu, ZrRu at 2.3 Å", "AlInP₂'s indices are on its ordered cell's axes, and its (112) is the (110) face of its parent zincblende"], "other_endings": [], "bonding": "shortest distance across 2.42 Å (Ru–P, the film's atom first); contacts within 1.17 times their covalent radii and 0.7 Å of both atoms' shortest: Ru–P 4.4 per nm² at 2.42–2.58 Å, Ru–Al 2.2 per nm² at 2.54 Å, Ru–In 2.2 per nm² at 2.63 Å, Zr–P 8.8 per nm² at 2.72–2.93 Å, Zr–Al 2.2 per nm² at 2.91 Å, Zr–In 4.4 per nm² at 2.97–3.32 Å", "structure": {"cell_A": [[5.656, 0.0, 0.0], [0.0, 8.022, 0.0], [0.0, 0.0, 40.96]], "symbols": "P In Al P P In Al P P In Al P P In Al P P In Al P P In Al P P In Al P P In Al P P In Al P Zr Ru Zr Ru Zr Ru Zr Ru Zr Ru Zr Ru Zr Ru Zr Ru Zr Ru Zr Ru Zr Ru Zr Ru Zr Ru Zr Ru Zr Ru", "substrate_atoms": 36, "positions_from_the_learned_potential_A": [[4.18, 5.84, 6.62], [5.26, 7.99, 7.3], [5.23, 3.91, 7.35], [3.98, 2.04, 6.79], [1.39, 3.85, 8.83], [2.83, 5.94, 8.8], [2.82, 1.95, 8.85], [1.42, 0.02, 9.02], [4.22, 1.86, 10.8], [5.63, 3.96, 10.94], [5.64, 7.96, 10.93], [4.2, 6.05, 10.97], [1.41, 7.88, 12.83], [2.83, 1.95, 12.92], [2.83, 5.96, 12.92], [1.41, 4.05, 13.01], [4.24, 5.88, 14.83], [5.66, 7.98, 14.92], [-0.0, 3.97, 14.92], [4.24, 2.05, 15.01], [1.41, 3.89, 16.84], [2.83, 5.98, 16.93], [2.83, 1.97, 16.93], [1.41, 0.06, 17.02], [4.23, 1.9, 18.86], [0.02, 3.97, 18.93], [5.61, 7.99, 18.87], [4.25, 6.05, 19.04], [1.44, 7.89, 20.7], [2.84, 1.97, 20.97], [2.81, 5.97, 20.94], [1.39, 4.07, 21.08], [4.02, 6.05, 22.99], [0.39, 7.91, 22.92], [5.45, 4.13, 22.86], [4.17, 2.07, 23.13], [4.09, 7.82, 34.34], [1.26, 7.81, 34.09], [0.32, 6.48, 32.03], [5.03, 1.12, 32.01], [4.08, 7.81, 29.7], [1.25, 7.81, 29.7], [0.3, 6.46, 27.39], [5.02, 1.13, 27.4], [3.93, 7.85, 25.01], [1.29, 7.73, 25.36], [0.31, 2.47, 34.34], [3.14, 2.46, 34.09], [2.2, 1.13, 32.03], [1.25, 3.8, 32.01], [0.31, 2.46, 29.7], [3.14, 2.46, 29.7], [2.22, 1.12, 27.46], [1.25, 3.8, 27.37], [0.4, 2.36, 25.1], [3.13, 2.5, 25.23], [2.2, 5.14, 34.34], [5.03, 5.14, 34.09], [4.09, 3.8, 32.03], [3.14, 6.47, 32.01], [2.2, 5.14, 29.7], [5.02, 5.14, 29.7], [4.08, 3.82, 27.37], [3.15, 6.45, 27.39], [2.18, 5.13, 24.92], [5.06, 5.11, 25.16]], "relaxed_positions_A": [[4.18, 5.84, 6.62], [5.26, 7.99, 7.3], [5.23, 3.91, 7.35], [3.98, 2.04, 6.79], [1.39, 3.85, 8.83], [2.83, 5.94, 8.8], [2.82, 1.95, 8.85], [1.42, 0.02, 9.02], [4.22, 1.86, 10.8], [5.63, 3.96, 10.94], [5.64, 7.96, 10.93], [4.2, 6.05, 10.97], [1.41, 7.88, 12.83], [2.83, 1.95, 12.92], [2.83, 5.96, 12.92], [1.41, 4.05, 13.01], [4.24, 5.88, 14.83], [5.66, 7.98, 14.92], [0.0, 3.97, 14.92], [4.24, 2.05, 15.01], [1.41, 3.89, 16.84], [2.83, 5.98, 16.93], [2.83, 1.97, 16.93], [1.41, 0.06, 17.02], [4.23, 1.9, 18.86], [0.02, 3.97, 18.93], [5.62, 7.99, 18.9], [4.24, 6.06, 19.04], [1.46, 7.91, 20.73], [2.86, 2.0, 21.0], [2.82, 5.98, 20.96], [1.39, 4.09, 21.06], [4.02, 6.01, 23.03], [0.36, 7.89, 22.93], [5.51, 4.13, 22.89], [4.2, 2.08, 23.15], [4.07, 7.82, 34.35], [1.25, 7.81, 34.11], [0.3, 6.48, 32.05], [5.01, 1.12, 32.03], [4.07, 7.81, 29.72], [1.24, 7.81, 29.72], [0.28, 6.47, 27.43], [5.0, 1.13, 27.44], [3.93, 7.87, 25.04], [1.29, 7.73, 25.38], [0.3, 2.47, 34.35], [3.13, 2.46, 34.11], [2.19, 1.13, 32.05], [1.24, 3.8, 32.03], [0.3, 2.46, 29.72], [3.13, 2.46, 29.72], [2.2, 1.12, 27.47], [1.24, 3.8, 27.41], [0.39, 2.35, 25.13], [3.08, 2.55, 25.25], [2.19, 5.15, 34.35], [5.02, 5.14, 34.11], [4.07, 3.8, 32.05], [3.13, 6.47, 32.03], [2.18, 5.14, 29.72], [5.01, 5.14, 29.72], [4.07, 3.81, 27.4], [3.14, 6.46, 27.42], [2.17, 5.14, 24.99], [5.08, 5.1, 25.2]], "largest_force_eV_per_A": 0.027}, "run_times": ["structure search with the learned potential PET-MAD and D3 (66 atoms): 148 s on 16 vCPUs (AMD EPYC).", "r²SCAN+rVV10 potentials and edges of a bulk crystal in our DFT code (4 atoms): 5 s on 16 vCPUs (AMD EPYC).", "HSE06 band edges of a bulk crystal in our DFT code (4 atoms): 7 s on 16 vCPUs (AMD EPYC).", "r²SCAN+rVV10 relaxation of a slab in our DFT code, 3 runs (30 to 66 atoms): 28 to 93 s each on 16 vCPUs (AMD EPYC).", "r²SCAN+rVV10 single point of a slab in our DFT code, 3 runs (30 to 66 atoms): 18 to 92 s each on 16 vCPUs (AMD EPYC)."]}